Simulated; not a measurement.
{"series": "Core-level shifts of the host's atoms around native defects in cuprite Cu₂O", "what_changes": "the defect, its site and its charge", "about": "These values are gathered from the members' own records, and the series may have further members that aren't given here. A pair of members is compared in the methods that have both. The methods disagree on it if two put it in opposite orders, each by more than any stated margin, and it's otherwise too close to tell if one is within that margin. Signs are counted likewise. A percentage is null where the mean size is within the margin. Agreement between methods doesn't show that they're right.", "quantities": [{"quantity": "the O 1s shift of any O that is bonded to H, or else of the defect's own O, or else of the one whose bonds it changes most, or if our count of bonds finds none, of the one within 5.5 Å that has the largest initial-state shift, against its own site in the perfect crystal (or, if it's on none, the mean of the sites), in eV", "methods_and_checks": ["Each is a ΔSCF shift in VASP, with a whole core hole, on r²SCAN's structure in a cell of 120 sites, and is positive for a higher binding energy. A small v is a vacancy. This method missed its lab check: r²SCAN's shifts of hosts' atoms were a mean 56% off those measured for the same bonds at surfaces, at interfaces and in films, mostly too large at charged defects and too small at neutral ones, and its shifts of guests were 89% off. That of Si–H in silicon had the wrong sign, and no metal's line was checked."], "members": [{"member": "v_Cu(-1)", "note": "The O is on or near a site of its own, 1.6 Å from the nearest part of the defect, and has 3 Cu at 1.81 to 1.82 Å.", "r²SCAN": -1.81, "HSE06": -1.94, "PBEsol": -1.76}, {"member": "v_O(0)", "note": "The O is on or near a site of its own, 3.4 Å from the nearest part of the defect, and has 4 Cu at 1.85 to 1.94 Å. It was chosen for its initial-state shift.", "r²SCAN": -0.31, "HSE06": -0.32, "PBEsol": -0.31}, {"member": "v_O–v_O(0)", "note": "The O is on or near a site of its own, 3.4 Å from the nearest part of the defect, and has 4 Cu at 1.86 to 1.96 Å. It was chosen for its initial-state shift.", "r²SCAN": -0.37, "HSE06": -0.37, "PBEsol": -0.36}], "agreement": {"margin": 0.1, "all methods": {"on_each_member's_sign": {"agree": 3, "disagree": 0}, "on_each_pair's_order": {"agree": 2, "disagree": 0, "too_close_to_tell": 1}}, "HSE06 against r²SCAN": {"on_each_member's_sign": {"agree": 3, "disagree": 0}, "on_each_pair's_order": {"agree": 2, "disagree": 0, "too_close_to_tell": 1}, "mean_difference": -0.0467, "mean_absolute_difference_as_percent_of_the_mean_size": 5.6, "mean_absolute_difference_in_changes_between_members_as_percent_of_their_mean_size": 8.7}, "PBEsol against r²SCAN": {"on_each_member's_sign": {"agree": 3, "disagree": 0}, "on_each_pair's_order": {"agree": 2, "disagree": 0, "too_close_to_tell": 1}, "mean_difference": 0.02, "mean_absolute_difference_as_percent_of_the_mean_size": 2.4, "mean_absolute_difference_in_changes_between_members_as_percent_of_their_mean_size": 3.3}}}, {"quantity": "the Cu 2p shift of the defect's own Cu, or else of the one whose bonds it changes most, or if our count of bonds finds none, of the one within 5.5 Å that has the largest initial-state shift, against its own site in the perfect crystal (or, if it's on none, the mean of the sites), in eV", "methods_and_checks": ["Each is a ΔSCF shift in VASP, with a whole core hole, on r²SCAN's structure in a cell of 120 sites, and is positive for a higher binding energy. A small v is a vacancy. This method missed its lab check: r²SCAN's shifts of hosts' atoms were a mean 56% off those measured for the same bonds at surfaces, at interfaces and in films, mostly too large at charged defects and too small at neutral ones, and its shifts of guests were 89% off. That of Si–H in silicon had the wrong sign, and no metal's line was checked."], "members": [{"member": "v_Cu(-1)", "note": "The Cu is on or near a site of its own, 3.0 Å from the nearest part of the defect, and has 2 O at 1.84 Å. It was chosen for its initial-state shift.", "r²SCAN": -0.53, "HSE06": -0.57, "PBEsol": -0.51}, {"member": "v_O(0)", "note": "The Cu is on or near a site of its own, 1.5 Å from the nearest part of the defect, and has 1 O at 1.94 Å and 3 Cu at 2.43 to 2.44 Å.", "r²SCAN": -0.07, "HSE06": -0.06, "PBEsol": -0.09}, {"member": "v_O–v_O(0)", "note": "The Cu is on or near a site of its own, 1.5 Å from the nearest part of the defect, and has 1 O at 1.96 Å and 3 Cu at 2.45 to 2.46 Å. With the hole the far atoms feel only part of the charge that they do of a hole in the perfect crystal (75% in HSE06 and 74% in PBEsol). So some charge may have fallen towards that hole, or another final state may lie close by, and this shift is less sure.", "r²SCAN": -0.08, "HSE06": -0.06, "PBEsol": -0.11}], "agreement": {"margin": 0.1, "all methods": {"on_each_member's_sign": {"agree": 1, "disagree": 0, "too_close_to_tell": 2}, "on_each_pair's_order": {"agree": 2, "disagree": 0, "too_close_to_tell": 1}}, "HSE06 against r²SCAN": {"on_each_member's_sign": {"agree": 1, "disagree": 0, "too_close_to_tell": 2}, "on_each_pair's_order": {"agree": 2, "disagree": 0, "too_close_to_tell": 1}, "mean_difference": -0.00333, "mean_absolute_difference_as_percent_of_the_mean_size": 10.3, "mean_absolute_difference_in_changes_between_members_as_percent_of_their_mean_size": 13.0}, "PBEsol against r²SCAN": {"on_each_member's_sign": {"agree": 1, "disagree": 0, "too_close_to_tell": 2}, "on_each_pair's_order": {"agree": 2, "disagree": 0, "too_close_to_tell": 1}, "mean_difference": -0.01, "mean_absolute_difference_as_percent_of_the_mean_size": 10.3, "mean_absolute_difference_in_changes_between_members_as_percent_of_their_mean_size": 10.9}}}]}